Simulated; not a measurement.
{"formula": "Mg4P6ON12", "space_group": "I-43m", "property": "lattice thermal conductivity", "of": {"temperature_K": 300}, "method": {"name": "the phonons' Boltzmann equation with three-phonon, four-phonon and isotope scattering, and wave-like tunnelling between branches, on forces from r²SCAN", "program": "The DFT code, phono3py 4.13 and FourPhonon 1.3, with our own scripts for the force constants and the isotopes' scattering", "known_error": "In our test of r²SCAN near 300 K on 44 crystals that are bonded in three dimensions, it lay typically 13% above single crystals' measured values and 50% above polycrystals', and one in ten was off by a factor of 2. Our tests used an earlier version of our scripts."}, "notes": ["The crystal is taken as perfectly ordered, and any mixing of its elements on one kind of site, as in a solid solution, would usually lower the conductivity, and greatly if their masses differ widely.", "The conductivity is a mean over directions, for the perfect lattice as it is at 0 K, whether or not that survives to this temperature.", "The force constants were fitted to the forces in 48 randomly displaced supercells, with Born charges found by perturbation theory with r²SCAN.", "The strongest bonds set the cubic forces' share, which says little of a loosely held atom.", "The carriers' medians are weighted by the heat that each mode carries, and that of the free path needn't be the product of the other two. These medians follow whichever modes still carry the heat, so more scattering can raise them.", "Branches are counted from the lowest at each wavevector.", "The phonons' mesh has 343 wavevectors, and a listed mode's share of the heat is that of all its equivalent wavevectors together. The modes nearest Γ also stand for the longer waves that the mesh misses, so their shares, and those of the lowest frequencies, depend on the mesh.", "Tunnelling between branches is in the conductivity, and is left out of the shares of the heat and of the medians.", "The grains' walls are taken to scatter every phonon.", "Wavevectors q are in the reciprocal axes of the conventional cell.", "The remaining notes are on the crystal's structure and ground state.", "The gap in r²SCAN is typically 20 to 30% too narrow, by our tests."], "structure": {"cell": {"a": 8.091}, "sites": [["Mg", "8c", 0.1487, 0.1487, 0.1487], ["P", "12d", 0.25, 0.5, 0], ["O", "2a", 0, 0, 0], ["N", "24g", 0.139, 0.139, 0.4056]], "relaxed_in": "r²SCAN", "starting_structure": "a guess, made by putting other elements into another crystal's structure, and relaxing or resizing it with learned potentials"}, "values": {"conductivity_W_per_m_K": 39, "isotopically_pure_conductivity_W_per_m_K": 40, "conductivity_in_100_nm_grains_W_per_m_K": 14, "frequency_below_which_heat_is_carried_in_100_nm_grains_cm-1": {"50%": 133, "90%": 347}, "percent_of_heat_by_the_lowest_three_branches_in_100_nm_grains": 69, "lattice_thermal_diffusivity_mm2_per_s": 19, "isochoric_heat_capacity_MJ_per_m3_K": 2.06, "heat_carriers": {"median_free_path_nm": null, "median_speed_km_per_s": 4.9, "median_lifetime_ps": null, "percent_of_heat_capacity_that_carries_half_the_heat": null}, "frequency_below_which_heat_is_carried_cm-1": {"50%": 79, "90%": 188}, "percent_of_heat_by_frequency_cm-1": {"0 to 50": 25, "50 to 100": 33, "100 to 150": 25, "150 to 200": 8, "200 to 250": 2, "250 to 300": 2, "over 300": 5}, "percent_of_heat_by_branch": {"1": 36, "2": 34, "3": 19, "4": 1, "5": 1, "6": 1, "7 to 69": 9}, "modes_that_carry_the_most_heat": [{"branch": 2, "at": "q = (1/7, 1/7, 0)", "equivalent_wavevectors": 12, "frequency_cm-1": 48, "speed_km_per_s": 5.7, "lifetime_ps": null, "percent_of_heat": null}, {"branch": 1, "at": "q = (1/7, 1/7, 0)", "equivalent_wavevectors": 12, "frequency_cm-1": 41, "speed_km_per_s": 4.9, "lifetime_ps": null, "percent_of_heat": null}, {"branch": 3, "at": "q = (1/7, 1/7, 0)", "equivalent_wavevectors": 12, "frequency_cm-1": 80, "speed_km_per_s": 9.4, "lifetime_ps": null, "percent_of_heat": null}, {"branch": 1, "at": "q = (2/7, 1/7, 1/7)", "equivalent_wavevectors": 24, "frequency_cm-1": 74, "speed_km_per_s": 4.9, "lifetime_ps": null, "percent_of_heat": null}, {"branch": 2, "at": "q = (2/7, 1/7, 1/7)", "equivalent_wavevectors": 24, "frequency_cm-1": 77, "speed_km_per_s": 5.1, "lifetime_ps": null, "percent_of_heat": null}, {"branch": 3, "at": "q = (2/7, 1/7, 1/7)", "equivalent_wavevectors": 24, "frequency_cm-1": 136, "speed_km_per_s": 8.7, "lifetime_ps": null, "percent_of_heat": null}, {"branch": 1, "at": "q = (3/7, 2/7, 1/7)", "equivalent_wavevectors": 48, "frequency_cm-1": 106, "speed_km_per_s": 4.1, "lifetime_ps": null, "percent_of_heat": null}, {"branch": 2, "at": "q = (3/7, 2/7, 1/7)", "equivalent_wavevectors": 48, "frequency_cm-1": 115, "speed_km_per_s": 4.4, "lifetime_ps": null, "percent_of_heat": null}], "heat_capacity_weighted_anharmonic_linewidth_percent_of_frequency": 0.49, "cubic_forces_at_classical_thermal_displacements_percent_of_harmonic": 10, "four_phonon_percent_of_heat_carrying_phonons_scattering": 2, "tunnelling_percent_of_conductivity": 1}, "ground_state": {"method": "r²SCAN", "program": "dft", "energy_above_hull_meV_per_atom": 0, "magnetic_order": "none"}, "notes_on_the_results": {"notes": ["The isotopes' scattering is by Tamura's formula, with each atom's density of modes from our own sum over 14,492 wavevectors, in place of phono3py's widths. The Boltzmann equation's time includes two further solutions that were made as checks.", "The conductivity may not be converged, since the mesh of phonons has only 343 wavevectors.", "In a piezoelectric crystal single modes' lifetimes are sensitive to the dynamical quadrupoles, which are left out. So the listed modes have no lifetimes or shares of the heat, and only the speed is given for the carriers.", "The conductivity would be 2% higher without four-phonon scattering, and unchanged in the relaxation-time approximation.", "Our own correction for the longest sound waves, which phono3py's mesh samples poorly, gives 18% of the conductivity.", "Tunnelling isn't calculated again for the mean values without four-phonon scattering, with one isotope of each element and in grains, but is held at 0.57 W/(m K).", "By the fitted force constants, the lowest optical mode at Γ is 177 cm⁻¹, with 41% of its kinetic energy on Mg, 36% on N and 23% on P; and the lowest mode of the waves that double the cell, at N, is 121 cm⁻¹, moving the atoms mostly across the wavevector, with 47% of its kinetic energy on P, 40% on N and 13% on Mg.", "A separate calculation of its harmonic spectrum, by frozen waves, found no imaginary mode at its own wavevectors."]}, "run_times": {"this_property": ["Drawing of randomly displaced supercells: 2 s on 4 vCPUs (Intel Xeon).", "r²SCAN single point, 44 runs: from 10 s (92 atoms, 4 k-points) to 29 s (115 atoms, 9 k-points) on 16 vCPUs, summing to 11 min.", "r²SCAN single point, 8 runs: from 15 s to 21 s (both of those: 69 atoms, 4 k-points) on 4 vCPUs (AMD EPYC), summing to 2.5 min.", "r²SCAN DFPT permittivity and Born charges with their ground state (23 atoms, 32 k-points, further k-points of its own for the field's response): 13 s on 16 vCPUs (AMD EPYC).", "phono3py and FourPhonon, phonon Boltzmann transport with three-phonon scattering and randomly sampled four-phonon processes, after a fit of force constants to given forces (23 atoms, 343 three-phonon q-points): 2.8 min on 16 vCPUs (AMD EPYC).", "Together these used 3.8 vCPU-hours."]}}